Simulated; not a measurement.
{"material": "P6₃/mmc Mg(10-10) on P-3m1 SrMg₂As₂(10-11)", "family": "metals on semiconductors and insulators", "design": {"substrate": "SrMg2As2", "film": "Mg", "fit": 1}, "method": "One abrupt interface between two stoichiometric slabs in vacuum, at 0 K, with the film strained to the substrate. Indices are on the axes of each space group's standard setting. Each crystal was relaxed beforehand in r²SCAN+rVV10 in VASP. The learned potential PET-MAD ranked its faces and endings, and with D3 chose the arrangement, and but for magnetic metals and some other magnets set the film's thinning and inner displacements and each slab's far face, which DFT holds as they are. r²SCAN+rVV10 in our DFT code (PAW, 480 eV, dipole correction) relaxed up to 6 Å on each side of the interface, and the same atoms of each slab alone, for up to three pairs of endings. The values are those of the pair with the highest work of separation less the cost of its two cuts, which is the potential's less what the bare slabs gain in DFT. Band edges are those of the unstrained bulk crystals in HSE06, plus any spin–orbit shift from r²SCAN in VASP, lined up by the atoms' potentials in each slab's middle, and followed to the interface along any field there.", "check_against_measurements": {"summary": "The barriers were compared with published measurements on 249 pairs, whatever face was measured and with a pair's two barriers related by its measured gap, and were 0.45 eV off for electrons and 0.53 for holes (root mean square), with the largest misses on wide gaps. Their differences between two substrates under one metal beat predicting none, though for electrons only narrowly without the gaps of over 5 eV, but those between two metals on one substrate didn't: they were 0.44 eV off against 0.38, though 70% of those measured at 0.2 eV or more had the right sign. The works were compared with those of 62 pairs, mostly from liquid drops on ceramics or glass and then raised by 28% (the median by which the solid metals' calculated surface energies exceed their liquids' measured surface tensions), and were 0.76 J/m² too high on average, most of all on nitrides, SiC and diamond, and their differences were worse than predicting none (1.04 against 0.54 J/m²). The dipole is unchecked. Where two metals' barriers were calculated to differ by 0.65 eV or more, the measured difference was typically a third of that, so a ranking of metals is the calculation's, and may not hold in real contacts. The 25 electron barriers that were calculated at 0.6 eV or less, with 1.5 eV or more for holes, were 0.5 eV too low on average. About a fifth of the library was added after this comparison: most of its magnets, ordered alloys and semimetals, every crystal of over 24 atoms, and those with Pr, Nd or a noble gas. Eleven electron barriers with those metals, seven of them Cr's, were then 0.77 eV off, or 0.43 without Cr on BN, which was 2.2 eV too low. Three more were stopped unfinished.", "properties": {"electron barrier": {"bar": "missed, with an error in a change of substrate of 0.63 eV, against a bar of 0.40 and 1.31 for predicting no change", "least_change_taken_as_resolved": "0.65 eV"}, "hole barrier": {"bar": "missed, with an error in a change of substrate of 0.80 eV, against a bar of 0.40 and 1.71 for predicting no change", "least_change_taken_as_resolved": "0.8 eV"}}, "failed": {"a barrier's change between two metals on one substrate": "an error of 0.44 eV, against a bar of 0.40 and 0.38 for predicting no change", "work of separation": "an error in a change of 1.04 J/m², against a bar of 0.45 and 0.54 for predicting no change"}}, "known_limit": "Against measurements of liquid metals on crystals with a gap, this method's works of separation did worse than predicting no change. They are those of ideal, clean faces, and can be many times the measured ones, above all on diamond, SiC and nitrides.", "warnings": ["Nothing tests how far the two crystals would react in time, or whether this interface could be grown. Other faces, endings or oxygen contents can give very different values."], "caution": "Some of these results are doubtful; see the notes after them.", "substrate": {"formula": "SrMg2As2", "space_group": "P-3m1", "lattice_lengths_A": [4.402, 4.402, 7.389], "face": "(10-11)", "cells_in_the_ending": 1, "outer_planes_before_relaxing": "Mg, SrAs at 0.9 Å, As at 1.2 Å, Mg at 2.0 Å", "on_the_relaxed_bare_face": "each element's outermost atom lies at a depth of 0.0 Å for Mg, 0.4 Å for As and 0.7 Å for Sr", "hse06_gap_eV": 1.86, "r2scan_rvv10_gap_without_spin_orbit_coupling_eV": 1.7, "spin_orbit_coupling_included": true, "bare_ionisation_energy_eV": 4.01, "bare_electron_affinity_eV": 2.15}, "film": {"formula": "Mg", "space_group": "P6_3/mmc", "lattice_lengths_A": [3.142, 3.142, 5.236], "face": "(10-10)", "cells_in_the_ending": 1, "outer_planes_before_relaxing": "Mg, Mg at 0.9 Å, Mg at 2.7 Å", "note": "The lattice lengths are the unstrained crystal's, and the bare levels the strained film's.", "bare_work_function_eV": 3.74}, "fit": "7 cells of Mg(10-10) on 3 of SrMg₂As₂(10-11), with [1-21-6] along [1-10-1], in 109.8 Å² and 160 atoms; the film is strained by −1.4% and −3.3% in the plane and +1.6% along its normal", "values": {"electron_barrier_eV": 0.59, "hole_barrier_eV": 1.27, "work_of_separation_J_per_m2": 0.71, "shortest_distance_across_A": 2.72, "interface_dipole_eV": 1.0}, "standard_errors": {}, "definitions": {"electron_barrier_eV": "The substrate's conduction edge less the Fermi level.", "hole_barrier_eV": "The Fermi level less the substrate's valence edge.", "work_of_separation_J_per_m2": "The energy to part the interface into two relaxed slabs, with the film still strained.", "shortest_distance_across_A": "The shortest distance between an atom of the substrate and one of the film.", "interface_dipole_eV": "How far joining raises the film's levels against the substrate's, from where a common vacuum level puts them."}, "search": ["the learned potential PET-MAD, with D3's dispersion, relaxed 32 placings, and has a work of separation of 0.79 J/m² for this one", "SrMg₂As₂ ends, before relaxing and in one cell of its face, in Mg, SrAs at 0.9 Å, As at 1.2 Å, Mg at 2.0 Å", "Mg ends, before relaxing and in one cell of its face, in Mg, Mg at 0.9 Å, Mg at 2.7 Å"], "other_endings": [], "bonding": "shortest distance across 2.72 Å (Mg–As, the film's atom first); contacts within 1.17 times their covalent radii and 0.7 Å of both atoms' shortest: Mg–As 5.5 per nm² at 2.72–2.88 Å, Mg–Mg 6.4 per nm² at 2.88–3.22 Å, Mg–Sr 0.9 per nm² at 3.46 Å", "structure": {"cell_A": [[-6.603, -8.314, 0.0], [6.603, -8.314, 0.0], [0.0, 0.0, 46.08]], "symbols": "Mg As Sr As Mg Mg As Sr As Mg Mg As Sr As Mg Mg As Sr As Mg Mg As Sr As Mg Mg As Sr As Mg Mg As Sr As Mg Mg As Sr As Mg Mg As Sr As Mg Mg As Sr As Mg Mg As Sr As Mg Mg As Sr As Mg Mg As Sr As Mg Mg As Sr As Mg Mg As Sr As Mg Mg As Sr As Mg Mg As Sr As Mg Mg As Sr As Mg Mg Mg Mg Mg Mg Mg Mg Mg Mg Mg Mg Mg Mg Mg Mg Mg Mg Mg Mg Mg Mg Mg Mg Mg Mg Mg Mg Mg Mg Mg Mg Mg Mg Mg Mg Mg Mg Mg Mg Mg Mg Mg Mg Mg Mg Mg Mg Mg Mg Mg Mg Mg Mg Mg Mg Mg Mg Mg Mg Mg Mg Mg Mg Mg Mg Mg Mg Mg Mg Mg", "substrate_atoms": 90, "positions_from_the_learned_potential_A": [[-0.0, -4.02, 6.72], [4.4, -11.03, 7.13], [-0.0, -0.38, 7.4], [-0.0, -6.45, 7.63], [-2.2, -5.21, 8.47], [4.4, -10.62, 9.78], [-0.0, -0.98, 10.53], [-0.0, -6.99, 10.8], [-2.2, -4.69, 11.07], [0.0, -3.39, 11.79], [-0.0, -0.53, 13.18], [0.0, -7.55, 13.94], [-2.2, -5.24, 14.18], [-0.0, -2.94, 14.42], [4.4, -9.95, 15.18], [-0.0, -7.1, 16.57], [-2.2, -5.8, 17.33], [-0.0, -3.5, 17.57], [4.4, -9.5, 17.81], [-2.2, -8.21, 18.57], [-2.2, -5.35, 19.96], [-0.01, -4.05, 20.72], [4.39, -10.07, 20.94], [-2.21, -7.78, 21.19], [0.0, -6.49, 21.86], [-0.06, -3.6, 23.33], [4.36, -10.7, 24.28], [-2.21, -8.34, 24.26], [-0.0, -6.05, 24.44], [-2.24, -4.92, 25.34], [-2.2, -12.34, 6.72], [-4.4, -11.03, 7.13], [-2.2, -8.7, 7.4], [4.4, -6.45, 7.63], [2.2, -5.21, 8.47], [-4.4, -10.62, 9.78], [-2.2, -9.3, 10.53], [4.4, -6.99, 10.8], [2.2, -4.69, 11.07], [-2.2, -11.7, 11.79], [-2.2, -8.85, 13.18], [4.4, -7.55, 13.94], [2.2, -5.24, 14.18], [-2.2, -11.25, 14.42], [-4.4, -9.95, 15.18], [4.4, -7.1, 16.57], [2.2, -5.8, 17.33], [-2.2, -11.81, 17.57], [-4.4, -9.5, 17.81], [2.2, -8.21, 18.57], [2.2, -5.35, 19.96], [-2.19, -12.36, 20.74], [-4.41, -10.07, 20.92], [2.23, -7.76, 21.21], [4.43, -6.44, 21.94], [-2.14, -11.86, 23.34], [-4.42, -10.62, 24.05], [2.28, -8.27, 24.33], [4.47, -5.95, 24.6], [2.18, -4.73, 25.14], [2.2, -12.34, 6.72], [-0.0, -11.03, 7.13], [2.2, -8.7, 7.4], [-4.4, -6.45, 7.63], [-0.0, -13.53, 8.47], [-0.0, -10.62, 9.78], [2.2, -9.3, 10.53], [-4.4, -6.99, 10.8], [-0.0, -13.0, 11.07], [2.2, -11.7, 11.79], [2.2, -8.85, 13.18], [-4.4, -7.55, 13.94], [-0.0, -13.56, 14.18], [2.2, -11.25, 14.42], [0.0, -9.95, 15.18], [-4.4, -7.1, 16.57], [0.0, -14.12, 17.33], [2.2, -11.81, 17.57], [-0.0, -9.5, 17.81], [0.0, -16.52, 18.57], [-0.0, -13.67, 19.96], [2.2, -12.38, 20.73], [0.02, -10.06, 20.93], [-0.02, -16.1, 21.21], [-4.42, -6.49, 21.92], [2.21, -11.91, 23.34], [0.06, -10.54, 24.16], [6.53, -8.38, 24.35], [-4.46, -6.07, 24.54], [0.08, -12.89, 25.37], [2.94, -7.81, 39.36], [0.58, -9.59, 38.49], [1.52, -7.22, 36.62], [-0.84, -9.0, 35.68], [2.94, -7.81, 33.86], [0.58, -9.59, 32.9], [1.54, -7.21, 31.02], [-0.74, -9.02, 30.12], [2.75, -7.99, 28.21], [0.42, -9.89, 26.88], [-1.78, -11.38, 39.36], [2.46, -4.84, 38.49], [-3.2, -10.78, 36.62], [1.05, -4.25, 35.68], [-1.78, -11.38, 33.86], [2.46, -4.84, 32.9], [-3.19, -10.77, 30.95], [0.96, -4.22, 30.33], [-1.77, -11.5, 28.24], [2.39, -4.93, 27.99], [0.11, -6.62, 39.36], [-2.25, -8.41, 38.49], [-1.31, -6.03, 36.62], [-3.67, -7.81, 35.68], [0.11, -6.63, 33.86], [-2.25, -8.41, 32.9], [-1.31, -6.07, 31.1], [-3.72, -7.81, 30.14], [0.09, -6.7, 27.06], [-2.25, -8.49, 27.7], [5.76, -9.0, 39.36], [3.41, -10.78, 38.49], [4.35, -8.41, 36.62], [1.99, -10.19, 35.68], [5.77, -9.0, 33.86], [3.41, -10.78, 32.9], [4.36, -8.42, 31.02], [2.0, -10.23, 30.08], [-0.54, -0.7, 28.21], [3.57, -10.71, 27.0], [1.05, -12.56, 39.36], [-1.31, -14.35, 38.49], [-0.37, -11.97, 36.62], [3.88, -5.44, 35.68], [1.05, -12.56, 33.86], [-1.31, -14.35, 32.9], [-0.34, -11.97, 31.1], [3.96, -5.48, 30.25], [1.11, -12.57, 28.32], [-1.52, -14.55, 27.29], [-4.61, -10.19, 39.36], [-0.37, -3.66, 38.49], [0.58, -1.28, 36.62], [-1.78, -3.06, 35.68], [-4.61, -10.19, 33.86], [-0.37, -3.66, 32.9], [0.58, -1.26, 31.1], [-1.8, -2.99, 30.09], [-4.43, -10.29, 26.75], [-0.25, -3.64, 27.51], [-2.72, -5.44, 39.36], [-5.08, -7.22, 38.49], [2.46, -13.16, 36.62], [0.11, -14.94, 35.68], [-2.72, -5.44, 33.86], [-5.08, -7.22, 32.9], [2.49, -13.15, 31.09], [0.13, -14.94, 30.07], [-2.55, -5.44, 28.39], [-4.89, -7.03, 27.1]], "relaxed_positions_A": [[-0.0, -4.02, 6.72], [4.4, -11.03, 7.13], [-0.0, -0.38, 7.4], [-0.0, -6.45, 7.63], [-2.2, -5.21, 8.47], [4.4, -10.62, 9.78], [-0.0, -0.98, 10.53], [-0.0, -6.99, 10.8], [-2.2, -4.69, 11.07], [0.0, -3.39, 11.79], [0.0, -0.53, 13.18], [0.0, -7.55, 13.94], [-2.2, -5.24, 14.18], [0.0, -2.94, 14.42], [4.4, -9.95, 15.18], [0.0, -7.1, 16.57], [-2.2, -5.8, 17.33], [0.0, -3.5, 17.57], [4.4, -9.5, 17.81], [-2.2, -8.21, 18.57], [-2.2, -5.35, 19.96], [-0.01, -4.05, 20.69], [4.39, -10.07, 20.96], [-2.21, -7.78, 21.17], [0.0, -6.49, 21.85], [-0.07, -3.6, 23.31], [4.35, -10.69, 24.27], [-2.21, -8.33, 24.28], [-0.01, -6.03, 24.41], [-2.23, -4.9, 25.36], [-2.2, -12.34, 6.72], [-4.4, -11.03, 7.13], [-2.2, -8.7, 7.4], [4.4, -6.45, 7.63], [2.2, -5.21, 8.47], [-4.4, -10.62, 9.78], [-2.2, -9.3, 10.53], [4.4, -6.99, 10.8], [2.2, -4.69, 11.07], [-2.2, -11.7, 11.79], [-2.2, -8.85, 13.18], [4.4, -7.55, 13.94], [2.2, -5.24, 14.18], [-2.2, -11.25, 14.42], [-4.4, -9.95, 15.18], [4.4, -7.1, 16.57], [2.2, -5.8, 17.33], [-2.2, -11.81, 17.57], [-4.4, -9.5, 17.81], [2.2, -8.21, 18.57], [2.2, -5.35, 19.96], [-2.19, -12.36, 20.72], [-4.41, -10.07, 20.93], [2.23, -7.76, 21.2], [4.43, -6.44, 21.94], [-2.14, -11.85, 23.35], [-4.43, -10.61, 24.03], [2.28, -8.26, 24.36], [4.47, -5.94, 24.59], [2.17, -4.71, 25.13], [2.2, -12.34, 6.72], [-0.0, -11.03, 7.13], [2.2, -8.7, 7.4], [-4.4, -6.45, 7.63], [-0.0, -13.53, 8.47], [-0.0, -10.62, 9.78], [2.2, -9.3, 10.53], [-4.4, -6.99, 10.8], [-0.0, -13.0, 11.07], [2.2, -11.7, 11.79], [2.2, -8.85, 13.18], [-4.4, -7.55, 13.94], [0.0, -13.56, 14.18], [2.2, -11.25, 14.42], [0.0, -9.95, 15.18], [-4.4, -7.1, 16.57], [0.0, -14.12, 17.33], [2.2, -11.81, 17.57], [0.0, -9.5, 17.81], [0.0, -16.52, 18.57], [0.0, -13.67, 19.96], [2.2, -12.38, 20.72], [0.02, -10.06, 20.96], [-0.02, -16.1, 21.2], [-4.43, -6.5, 21.92], [2.2, -11.91, 23.34], [0.06, -10.52, 24.16], [6.53, -8.37, 24.38], [-4.46, -6.06, 24.53], [0.09, -12.87, 25.4], [2.95, -7.81, 39.49], [0.59, -9.59, 38.63], [1.53, -7.22, 36.75], [-0.82, -9.0, 35.82], [2.95, -7.81, 33.99], [0.59, -9.59, 33.03], [1.54, -7.22, 31.16], [-0.75, -9.02, 30.19], [2.75, -7.97, 28.27], [0.39, -9.88, 26.91], [-1.77, -11.37, 39.49], [2.48, -4.84, 38.63], [-3.18, -10.78, 36.75], [1.06, -4.25, 35.82], [-1.77, -11.37, 33.99], [2.48, -4.84, 33.03], [-3.18, -10.77, 31.11], [0.98, -4.23, 30.4], [-1.81, -11.48, 28.3], [2.38, -4.91, 27.99], [0.12, -6.62, 39.49], [-2.24, -8.4, 38.63], [-1.3, -6.03, 36.75], [-3.65, -7.81, 35.82], [0.12, -6.62, 33.99], [-2.24, -8.4, 33.03], [-1.3, -6.06, 31.2], [-3.69, -7.8, 30.22], [0.08, -6.68, 27.06], [-2.25, -8.48, 27.74], [5.78, -9.0, 39.49], [3.42, -10.78, 38.63], [4.36, -8.41, 36.75], [2.01, -10.19, 35.82], [5.78, -9.0, 33.99], [3.42, -10.78, 33.03], [4.37, -8.42, 31.15], [2.01, -10.22, 30.2], [-0.56, -0.69, 28.25], [3.58, -10.69, 27.05], [1.06, -12.56, 39.49], [-1.3, -14.34, 38.63], [-0.35, -11.97, 36.75], [3.89, -5.43, 35.82], [1.06, -12.56, 33.99], [-1.3, -14.34, 33.03], [-0.34, -11.97, 31.2], [3.95, -5.47, 30.31], [1.12, -12.56, 28.36], [-1.52, -14.53, 27.32], [-4.6, -10.19, 39.49], [-0.35, -3.65, 38.63], [0.59, -1.28, 36.75], [-1.77, -3.06, 35.82], [-4.6, -10.19, 33.99], [-0.35, -3.65, 33.03], [0.59, -1.26, 31.2], [-1.78, -2.99, 30.17], [-4.43, -10.27, 26.73], [-0.24, -3.63, 27.55], [-2.71, -5.43, 39.49], [-5.07, -7.22, 38.63], [2.48, -13.16, 36.75], [0.12, -14.94, 35.82], [-2.71, -5.44, 33.99], [-5.07, -7.22, 33.03], [2.5, -13.15, 31.19], [0.14, -14.94, 30.17], [-2.55, -5.43, 28.43], [-4.86, -7.03, 27.13]], "largest_force_eV_per_A": 0.021}, "notes_on_the_results": {"warnings": ["The joined cell has rearranged, moving an atom of Mg in Mg by 1.7 Å, and another search could end elsewhere."]}, "run_times": ["structure search with the learned potential PET-MAD and D3 (160 atoms): 141 s on 16 vCPUs (AMD EPYC).", "r²SCAN+rVV10 potentials and edges of a bulk crystal in our DFT code (5 atoms): 5 s on 16 vCPUs (AMD EPYC).", "HSE06 band edges of a bulk crystal in our DFT code (5 atoms): 12 s on 16 vCPUs (AMD EPYC).", "r²SCAN+rVV10 relaxation of a slab in our DFT code, 3 runs (70 to 160 atoms): 53 to 1,065 s each on 16 vCPUs (Intel Xeon).", "r²SCAN+rVV10 single point of a slab in our DFT code, 3 runs (70 to 160 atoms): 101 to 1,040 s each on 16 vCPUs (Intel Xeon)."]}